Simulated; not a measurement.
{"material": "P2₁/c HfO₂(11-1) on Cmc2₁ Ag₂GeS₃(100)", "family": "junctions of semiconductors and insulators", "design": {"substrate": "Ag2GeS3", "film": "HfO2", "fit": 1}, "method": "One abrupt interface between two stoichiometric slabs in vacuum, at 0 K, with the film strained to the substrate. Each crystal was relaxed beforehand in r²SCAN+rVV10 in VASP. The learned potential PET-MAD ranked its faces and endings, and with D3 chose the arrangement, and but for a ferromagnet set the film's thinning and inner displacements and each slab's far face, which DFT holds as they are. r²SCAN+rVV10 in our DFT code (PAW, 480 eV, dipole correction) relaxed up to 6 Å on each side of the interface, and the same atoms of each slab alone, for up to three pairs of endings. The values are those of the pair with the highest work of separation less what its two cuts cost in the potential. Band edges are those of the unstrained bulk crystals in HSE06, plus any spin–orbit shift from r²SCAN in VASP, lined up by the atoms' potentials in each slab's middle, and followed to the interface along any field there.", "check_against_measurements": {"summary": "The valence offsets were compared with published measurements on 103 pairs, whatever face was measured, and the conduction offsets on 40, many of them derived from measured gaps. They were 0.91 and 0.93 eV off (root mean square). Half of the valence offsets were within 0.38 eV, but 19 missed by over 1 eV, and the worst by 3.9 eV. Sorted afterwards, those with a face that is said to be made neutral by a partly filled plane, or with a warning of a field, did no better than predicting no change, and those with a gap of over 6 eV were about 1.2 eV off. The work and the dipole are unchecked. About a fifth of the library was added after this comparison: most of its magnets, ordered alloys and semimetals, every crystal of over 24 atoms, and those with Pr, Nd or a noble gas.", "properties": {"valence offset": {"bar": "missed, with a mean error in a change of 0.92 eV, against a bar of 0.35 and 1.76 for predicting no change", "least_change_taken_as_resolved": "0.95 eV"}, "conduction offset": {"bar": "missed, with a mean error in a change of 0.70 eV, against a bar of 0.35 and 1.42 for predicting no change", "least_change_taken_as_resolved": "0.95 eV"}}}, "warnings": ["Nothing tests whether the two crystals would react, or whether this interface could be grown. Other faces, endings or oxygen contents can give very different values."], "caution": "Some of these results are doubtful; see the notes after them.", "substrate": {"formula": "Ag2GeS3", "space_group": "Cmc2_1", "lattice_lengths_A": [11.71, 6.995, 6.43], "face": "(100)", "cells_in_the_ending": 1, "outer_planes_before_relaxing": "Ag₂S₂, Ge₂S₂ at 1.8 Å", "hse06_gap_eV": 1.62, "spin_orbit_coupling_included": true, "bare_ionisation_energy_eV": 6.19, "bare_electron_affinity_eV": 4.57}, "film": {"formula": "HfO2", "space_group": "P2_1/c", "lattice_lengths_A": [5.093, 5.17, 5.267], "face": "(11-1)", "cells_in_the_ending": 1, "outer_planes_before_relaxing": "O, O₂ at 0.5 Å, Hf₂O at 1.0 Å, Hf₂O at 1.4 Å", "hse06_gap_eV": 5.67, "spin_orbit_coupling_included": true, "bare_ionisation_energy_eV": 7.89, "bare_electron_affinity_eV": 2.22}, "fit": "2 cells of HfO₂(11-1) on 2 of Ag₂GeS₃(100), with [101] along [010], in 90.0 Å² and 240 atoms; the film is strained by +4.6% and −1.4% in the plane and −1.0% along its normal", "values": {"valence_offset_eV": -1.93, "conduction_offset_eV": 2.11, "work_of_separation_J_per_m2": 0.4, "shortest_distance_across_A": 2.31, "interface_dipole_eV": -0.24, "alignment": "straddling (type I), with the lower conduction edge in Ag₂GeS₃ and the higher valence edge in Ag₂GeS₃"}, "standard_errors": {}, "definitions": {"valence_offset_eV": "The film's valence edge less the substrate's.", "conduction_offset_eV": "The film's conduction edge less the substrate's.", "work_of_separation_J_per_m2": "The energy to part the interface into two relaxed slabs, with the film still strained.", "shortest_distance_across_A": "The shortest distance between an atom of the substrate and one of the film.", "interface_dipole_eV": "How far joining raises the film's levels against the substrate's, from where a common vacuum level puts them."}, "search": ["the learned potential PET-MAD, with D3's dispersion, relaxed 32 placings, and has a work of separation of 0.40 J/m² for this one", "Ag₂GeS₃ ends, before relaxing and in one cell of its face, in Ag₂S₂, Ge₂S₂ at 1.8 Å", "HfO₂ ends, before relaxing and in one cell of its face, in O, O₂ at 0.5 Å, Hf₂O at 1.0 Å, Hf₂O at 1.4 Å"], "other_endings": [], "bonding": "shortest distance across 2.31 Å (O–Ag, the film's atom first); contacts within 1.17 times their covalent radii and 0.7 Å of both atoms' shortest: O–Ag 3.3 per nm² at 2.31–2.42 Å, Hf–S 3.3 per nm² at 2.86–3.13 Å", "structure": {"cell_A": [[0.0, 6.995, 0.0], [-12.861, 0.0, 0.0], [0.0, 0.0, 56.0]], "symbols": "S S Ag Ag Ge Ge S S Ag Ag S S S S Ag Ag Ge Ge S S Ag Ag S S S S Ag Ag Ge Ge S S Ag Ag S S S S Ag Ag Ge Ge S S Ag Ag S S S S Ag Ag Ge Ge S S Ag Ag S S S S Ag Ag Ge Ge S S Ag Ag S S S S Ag Ag Ge Ge S S Ag Ag S S S S Ag Ag Ge Ge S S Ag Ag S S O O O Hf O Hf Hf O Hf O O O O O O Hf O Hf Hf O Hf O O O O O O Hf O Hf Hf O Hf O O O O O O Hf O Hf Hf O Hf O O O O O O Hf O Hf Hf O Hf O O O O O O Hf O Hf Hf O Hf O O O O O O Hf O Hf Hf O Hf O O O O O O Hf O Hf Hf O Hf O O O O O O Hf O Hf Hf O Hf O O O O O O Hf O Hf Hf O Hf O O O O O O Hf O Hf Hf O Hf O O O O O O Hf O Hf Hf O Hf O O O", "substrate_atoms": 96, "positions_from_the_learned_potential_A": [[-5.7, 2.04, 7.46], [-2.49, 4.96, 7.45], [-3.41, 2.77, 8.1], [-0.21, 4.23, 8.1], [-3.01, 5.89, 9.34], [-6.22, 1.11, 9.34], [-5.33, 6.01, 9.4], [-2.12, 0.99, 9.41], [-12.85, 4.48, 11.19], [-3.21, 2.52, 11.19], [-2.47, 4.89, 11.2], [-5.69, 2.11, 11.2], [-5.72, 5.64, 13.37], [-2.5, 1.36, 13.37], [-3.22, 5.96, 13.42], [-0.01, 1.04, 13.42], [-3.03, 2.38, 15.22], [-6.25, 4.62, 15.22], [-5.37, 2.51, 15.22], [-2.15, 4.49, 15.22], [-0.01, 1.04, 17.02], [-3.22, 5.96, 17.02], [-2.5, 1.36, 17.06], [-5.72, 5.64, 17.06], [-5.72, 2.14, 19.23], [-2.5, 4.86, 19.23], [-3.22, 2.46, 19.27], [-0.01, 4.53, 19.27], [-3.03, 5.87, 21.07], [-6.25, 1.12, 21.07], [-5.37, 6.01, 21.07], [-2.15, 0.99, 21.07], [-0.01, 4.53, 22.88], [-3.22, 2.46, 22.88], [-2.5, 4.86, 22.92], [-5.72, 2.14, 22.92], [-5.61, 5.62, 25.05], [-2.42, 1.21, 24.98], [-3.1, 5.79, 25.27], [-12.75, 1.03, 25.19], [-2.96, 2.06, 26.9], [-6.22, 4.6, 26.87], [-5.25, 2.52, 26.74], [-2.08, 4.2, 26.98], [-0.15, 0.87, 28.48], [-3.34, 4.58, 29.02], [-2.64, 0.58, 28.46], [-5.63, 5.6, 28.7], [-12.13, 2.04, 7.46], [-8.92, 4.96, 7.45], [-9.84, 2.77, 8.1], [-6.64, 4.23, 8.1], [-9.44, 5.89, 9.34], [-12.65, 1.11, 9.34], [-11.76, 6.01, 9.4], [-8.55, 0.99, 9.41], [-6.42, 4.48, 11.19], [-9.64, 2.52, 11.19], [-8.9, 4.89, 11.2], [-12.12, 2.11, 11.2], [-12.15, 5.64, 13.37], [-8.93, 1.36, 13.37], [-9.65, 5.96, 13.42], [-6.44, 1.04, 13.42], [-9.46, 2.38, 15.22], [-12.68, 4.62, 15.22], [-11.8, 2.51, 15.22], [-8.59, 4.49, 15.22], [-6.44, 1.04, 17.02], [-9.65, 5.96, 17.02], [-8.93, 1.36, 17.06], [-12.15, 5.64, 17.06], [-12.15, 2.14, 19.23], [-8.93, 4.86, 19.23], [-9.65, 2.46, 19.27], [-6.44, 4.53, 19.27], [-9.46, 5.87, 21.07], [-12.68, 1.12, 21.07], [-11.8, 6.01, 21.07], [-8.59, 0.99, 21.07], [-6.44, 4.53, 22.88], [-9.65, 2.46, 22.88], [-8.93, 4.86, 22.92], [-12.15, 2.14, 22.92], [-12.2, 5.54, 25.19], [-8.93, 1.39, 25.06], [-9.77, 6.05, 25.08], [-6.47, 0.94, 25.06], [-9.36, 2.42, 26.93], [-12.66, 4.54, 27.07], [-11.71, 2.46, 27.06], [-8.55, 4.54, 26.78], [-6.37, 0.84, 28.14], [-9.64, 6.2, 28.35], [-8.64, 1.53, 28.74], [-12.07, 5.56, 28.9], [-8.11, 1.65, 48.55], [-7.3, 5.53, 48.1], [-10.5, 3.47, 48.02], [-8.32, 3.4, 47.65], [-6.25, 3.29, 47.47], [-11.83, 1.8, 47.4], [-11.17, 5.36, 47.14], [-10.3, 0.29, 47.56], [-8.26, 0.19, 47.19], [-6.16, 0.42, 46.6], [-9.24, 5.14, 46.46], [-8.59, 2.16, 46.12], [-12.04, 1.66, 45.45], [-11.4, 5.72, 45.08], [-8.09, 6.95, 44.91], [-12.38, 3.66, 44.53], [-10.36, 3.47, 44.3], [-9.39, 5.41, 44.32], [-8.85, 2.05, 44.13], [-7.89, 3.99, 44.12], [-12.33, 0.3, 43.9], [-10.18, 0.53, 43.52], [-6.85, 1.75, 43.4], [-12.55, 2.29, 43.01], [-9.76, 5.28, 42.32], [-9.03, 2.32, 41.93], [-12.14, 0.04, 41.79], [-9.98, 0.26, 41.42], [-7.97, 0.06, 41.23], [-7.06, 2.0, 41.19], [-6.45, 5.65, 41.03], [-11.96, 4.1, 40.99], [-9.96, 3.9, 40.8], [-7.8, 4.12, 40.42], [-10.91, 1.84, 40.29], [-10.18, 5.87, 39.9], [-7.39, 1.87, 39.21], [-6.66, 5.91, 38.83], [-9.77, 3.63, 38.69], [-7.61, 3.85, 38.32], [-12.03, 0.15, 38.13], [-11.12, 2.09, 38.09], [-10.51, 5.74, 37.92], [-9.6, 0.69, 37.88], [-7.59, 0.49, 37.69], [-11.86, 4.21, 37.32], [-8.54, 5.42, 37.18], [-7.81, 2.46, 36.8], [-11.45, 1.96, 36.11], [-10.73, 5.98, 35.72], [-7.39, 0.23, 35.58], [-11.68, 3.95, 35.22], [-9.68, 3.74, 34.99], [-8.73, 5.69, 35.0], [-8.18, 2.33, 34.81], [-7.21, 4.27, 34.82], [-11.64, 0.57, 34.59], [-9.49, 0.79, 34.21], [-6.17, 2.03, 34.02], [-11.99, 2.55, 33.71], [-8.99, 5.57, 33.03], [-8.35, 2.56, 32.67], [-11.43, 0.32, 32.51], [-9.31, 0.55, 31.99], [-7.28, 0.44, 31.62], [-6.39, 2.37, 31.98], [-12.19, 2.46, 31.77], [-11.29, 4.44, 31.81], [-9.26, 4.26, 31.54], [-7.11, 4.25, 31.19], [-10.3, 2.22, 31.1], [-9.44, 6.04, 30.62], [-1.68, 5.14, 48.55], [-0.87, 2.03, 48.1], [-4.07, 6.97, 48.02], [-1.89, 6.89, 47.65], [-12.68, 6.79, 47.47], [-5.4, 5.3, 47.4], [-4.74, 1.86, 47.14], [-3.87, 3.78, 47.56], [-1.83, 3.69, 47.19], [-12.59, 3.92, 46.6], [-2.81, 1.64, 46.46], [-2.16, 5.66, 46.12], [-5.61, 5.16, 45.45], [-4.97, 2.22, 45.08], [-1.66, 3.45, 44.91], [-5.95, 0.17, 44.53], [-3.93, 6.97, 44.3], [-2.96, 1.91, 44.32], [-2.42, 5.55, 44.13], [-1.46, 0.5, 44.12], [-5.89, 3.79, 43.9], [-3.75, 4.03, 43.52], [-0.42, 5.25, 43.4], [-6.12, 5.78, 43.01], [-3.33, 1.79, 42.32], [-2.6, 5.82, 41.93], [-5.71, 3.54, 41.79], [-3.55, 3.76, 41.42], [-1.54, 3.56, 41.23], [-0.62, 5.5, 41.19], [-0.02, 2.16, 41.03], [-5.53, 0.6, 40.99], [-3.53, 0.4, 40.8], [-1.37, 0.63, 40.42], [-4.48, 5.34, 40.29], [-3.75, 2.37, 39.9], [-0.96, 5.37, 39.21], [-0.23, 2.41, 38.83], [-3.34, 0.13, 38.69], [-1.18, 0.35, 38.32], [-5.6, 3.65, 38.13], [-4.69, 5.59, 38.09], [-4.08, 2.24, 37.92], [-3.16, 4.19, 37.88], [-1.16, 3.98, 37.69], [-5.43, 0.71, 37.32], [-2.11, 1.93, 37.18], [-1.38, 5.96, 36.8], [-5.02, 5.46, 36.11], [-4.3, 2.49, 35.69], [-0.97, 3.72, 35.58], [-5.24, 0.45, 35.21], [-3.25, 0.26, 34.97], [-2.3, 2.19, 34.96], [-1.72, 5.85, 34.8], [-0.79, 0.78, 34.83], [-5.21, 4.09, 34.58], [-3.05, 4.33, 34.22], [-12.6, 5.53, 34.04], [-5.53, 6.1, 33.63], [-2.56, 2.1, 32.95], [-1.85, 6.12, 32.63], [-4.98, 3.85, 32.51], [-2.84, 4.16, 32.07], [-0.84, 3.96, 31.6], [-12.81, 5.86, 31.91], [-5.77, 5.93, 31.66], [-4.91, 1.0, 31.49], [-2.84, 0.98, 31.28], [-0.63, 0.89, 31.07], [-3.79, 5.77, 31.08], [-3.09, 2.83, 30.57]], "relaxed_positions_A": [[-5.7, 2.04, 7.46], [-2.49, 4.96, 7.45], [-3.41, 2.77, 8.1], [-0.21, 4.23, 8.1], [-3.01, 5.89, 9.34], [-6.22, 1.11, 9.34], [-5.33, 6.01, 9.4], [-2.12, 0.99, 9.41], [-12.85, 4.48, 11.19], [-3.21, 2.52, 11.19], [-2.47, 4.89, 11.2], [-5.69, 2.11, 11.2], [-5.72, 5.64, 13.37], [-2.5, 1.36, 13.37], [-3.22, 5.96, 13.42], [-0.01, 1.04, 13.42], [-3.03, 2.38, 15.22], [-6.25, 4.62, 15.22], [-5.37, 2.51, 15.22], [-2.15, 4.49, 15.22], [-0.01, 1.04, 17.02], [-3.22, 5.96, 17.02], [-2.5, 1.36, 17.06], [-5.72, 5.64, 17.06], [-5.72, 2.14, 19.23], [-2.5, 4.86, 19.23], [-3.22, 2.46, 19.27], [-0.01, 4.53, 19.27], [-3.03, 5.87, 21.07], [-6.25, 1.12, 21.07], [-5.37, 6.01, 21.07], [-2.15, 0.99, 21.07], [-0.01, 4.53, 22.88], [-3.22, 2.46, 22.88], [-2.5, 4.86, 22.92], [-5.72, 2.14, 22.92], [-5.6, 5.62, 25.06], [-2.41, 1.21, 24.97], [-3.1, 5.79, 25.27], [-12.74, 1.03, 25.18], [-2.94, 2.07, 26.9], [-6.22, 4.58, 26.87], [-5.25, 2.51, 26.76], [-2.09, 4.21, 26.99], [-0.15, 0.85, 28.48], [-3.35, 4.6, 29.02], [-2.64, 0.58, 28.46], [-5.66, 5.57, 28.71], [-12.13, 2.04, 7.46], [-8.92, 4.96, 7.45], [-9.84, 2.77, 8.1], [-6.64, 4.23, 8.1], [-9.44, 5.89, 9.34], [-12.65, 1.11, 9.34], [-11.76, 6.01, 9.4], [-8.55, 0.99, 9.41], [-6.42, 4.48, 11.19], [-9.64, 2.52, 11.19], [-8.9, 4.89, 11.2], [-12.12, 2.11, 11.2], [-12.15, 5.64, 13.37], [-8.93, 1.36, 13.37], [-9.65, 5.96, 13.42], [-6.44, 1.04, 13.42], [-9.46, 2.38, 15.22], [-12.68, 4.62, 15.22], [-11.8, 2.51, 15.22], [-8.59, 4.49, 15.22], [-6.44, 1.04, 17.02], [-9.65, 5.96, 17.02], [-8.93, 1.36, 17.06], [-12.15, 5.64, 17.06], [-12.15, 2.14, 19.23], [-8.93, 4.86, 19.23], [-9.65, 2.46, 19.27], [-6.44, 4.53, 19.27], [-9.46, 5.87, 21.07], [-12.68, 1.12, 21.07], [-11.8, 6.01, 21.07], [-8.59, 0.99, 21.07], [-6.44, 4.53, 22.88], [-9.65, 2.46, 22.88], [-8.93, 4.86, 22.92], [-12.15, 2.14, 22.92], [-12.22, 5.54, 25.19], [-8.92, 1.38, 25.06], [-9.79, 6.05, 25.04], [-6.45, 0.95, 25.04], [-9.36, 2.42, 26.92], [-12.65, 4.52, 27.07], [-11.72, 2.44, 27.07], [-8.56, 4.54, 26.75], [-6.4, 0.81, 28.11], [-9.61, 6.17, 28.33], [-8.66, 1.52, 28.73], [-12.06, 5.54, 28.9], [-8.11, 1.64, 48.55], [-7.3, 5.52, 48.1], [-10.5, 3.47, 48.02], [-8.32, 3.39, 47.65], [-6.25, 3.29, 47.47], [-11.83, 1.8, 47.4], [-11.17, 5.36, 47.14], [-10.3, 0.28, 47.57], [-8.26, 0.19, 47.19], [-6.16, 0.42, 46.6], [-9.23, 5.14, 46.46], [-8.59, 2.16, 46.12], [-12.04, 1.66, 45.45], [-11.4, 5.71, 45.08], [-8.09, 6.94, 44.91], [-12.38, 3.66, 44.53], [-10.36, 3.46, 44.3], [-9.38, 5.4, 44.32], [-8.84, 2.05, 44.13], [-7.88, 3.99, 44.13], [-12.32, 0.29, 43.9], [-10.18, 0.52, 43.52], [-6.84, 1.75, 43.4], [-12.55, 2.28, 43.01], [-9.76, 5.28, 42.32], [-9.03, 2.32, 41.93], [-12.14, 0.04, 41.8], [-9.98, 0.26, 41.43], [-7.97, 0.06, 41.23], [-7.05, 2.0, 41.19], [-6.45, 5.65, 41.03], [-11.96, 4.1, 40.99], [-9.96, 3.89, 40.8], [-7.8, 4.12, 40.43], [-10.91, 1.83, 40.29], [-10.18, 5.87, 39.91], [-7.39, 1.87, 39.21], [-6.66, 5.91, 38.83], [-9.77, 3.62, 38.69], [-7.61, 3.85, 38.32], [-12.03, 0.15, 38.13], [-11.12, 2.09, 38.09], [-10.51, 5.74, 37.93], [-9.59, 0.69, 37.89], [-7.59, 0.48, 37.69], [-11.86, 4.21, 37.32], [-8.54, 5.42, 37.19], [-7.81, 2.46, 36.8], [-11.45, 1.96, 36.11], [-10.73, 5.98, 35.73], [-7.39, 0.23, 35.59], [-11.68, 3.95, 35.22], [-9.68, 3.73, 35.01], [-8.73, 5.69, 35.0], [-8.19, 2.33, 34.81], [-7.22, 4.28, 34.81], [-11.64, 0.57, 34.6], [-9.5, 0.79, 34.22], [-6.17, 2.03, 34.03], [-11.98, 2.56, 33.72], [-9.01, 5.57, 33.04], [-8.36, 2.57, 32.68], [-11.44, 0.33, 32.52], [-9.32, 0.55, 32.0], [-7.29, 0.43, 31.66], [-6.39, 2.38, 31.98], [-12.19, 2.47, 31.77], [-11.3, 4.45, 31.82], [-9.27, 4.27, 31.54], [-7.11, 4.26, 31.2], [-10.3, 2.23, 31.11], [-9.45, 6.06, 30.63], [-1.68, 5.14, 48.55], [-0.87, 2.03, 48.1], [-4.07, 6.96, 48.02], [-1.88, 6.89, 47.65], [-12.68, 6.78, 47.47], [-5.4, 5.29, 47.4], [-4.74, 1.86, 47.14], [-3.87, 3.78, 47.57], [-1.83, 3.69, 47.19], [-12.59, 3.92, 46.6], [-2.8, 1.64, 46.46], [-2.16, 5.66, 46.12], [-5.61, 5.16, 45.45], [-4.97, 2.22, 45.08], [-1.66, 3.45, 44.91], [-5.95, 0.16, 44.53], [-3.93, 6.96, 44.3], [-2.95, 1.91, 44.32], [-2.41, 5.54, 44.13], [-1.45, 0.49, 44.13], [-5.89, 3.79, 43.9], [-3.75, 4.02, 43.52], [-0.41, 5.24, 43.4], [-6.12, 5.78, 43.01], [-3.33, 1.78, 42.32], [-2.6, 5.82, 41.93], [-5.71, 3.54, 41.8], [-3.55, 3.76, 41.43], [-1.54, 3.56, 41.23], [-0.62, 5.5, 41.19], [-0.02, 2.15, 41.03], [-5.53, 0.6, 40.99], [-3.53, 0.39, 40.8], [-1.37, 0.62, 40.43], [-4.47, 5.33, 40.29], [-3.75, 2.37, 39.91], [-0.96, 5.37, 39.21], [-0.23, 2.41, 38.83], [-3.34, 0.13, 38.69], [-1.18, 0.35, 38.32], [-5.6, 3.64, 38.13], [-4.68, 5.59, 38.09], [-4.08, 2.24, 37.93], [-3.16, 4.18, 37.89], [-1.16, 3.98, 37.69], [-5.43, 0.71, 37.32], [-2.11, 1.92, 37.19], [-1.38, 5.96, 36.8], [-5.02, 5.46, 36.11], [-4.31, 2.5, 35.7], [-0.96, 3.72, 35.59], [-5.24, 0.46, 35.21], [-3.25, 0.26, 35.0], [-2.3, 2.19, 34.96], [-1.73, 5.86, 34.8], [-0.79, 0.79, 34.82], [-5.21, 4.09, 34.59], [-3.05, 4.32, 34.23], [-12.6, 5.54, 34.05], [-5.52, 6.11, 33.64], [-2.58, 2.1, 32.96], [-1.86, 6.12, 32.64], [-4.98, 3.85, 32.52], [-2.85, 4.16, 32.08], [-0.84, 3.96, 31.62], [-12.82, 5.87, 31.92], [-5.78, 5.94, 31.67], [-4.92, 1.01, 31.48], [-2.85, 0.98, 31.28], [-0.64, 0.88, 31.07], [-3.79, 5.78, 31.09], [-3.1, 2.84, 30.57]], "largest_force_eV_per_A": 0.06}, "notes_on_the_results": {"warnings": ["The interface has rearranged, moving an atom of Ag in Ag₂GeS₃ by 1.4 Å. The work includes that, and another search could end elsewhere."]}, "run_times": ["structure search with the learned potential PET-MAD and D3 (240 atoms): 546 s on 16 vCPUs (Intel Xeon).", "r²SCAN+rVV10 potentials and edges of a bulk crystal in our DFT code, 2 runs (12 atoms): 7 to 13 s each on 16 vCPUs (AMD EPYC).", "HSE06 band edges of a bulk crystal in our DFT code, 2 runs (12 atoms): 9 to 14 s each on 16 vCPUs (AMD EPYC).", "r²SCAN+rVV10 relaxation of a slab in our DFT code, 3 runs (96 to 240 atoms): 61 to 450 s each on 16 vCPUs (AMD EPYC).", "r²SCAN+rVV10 single point of a slab in our DFT code, 3 runs (96 to 240 atoms): 89 to 494 s each on 16 vCPUs (AMD EPYC)."]}